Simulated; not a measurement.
{"subject": "a clean grain boundary", "material": "NiAl (CsCl type)", "boundary": "Σ3 (22-1)/(001)[1-10] asymmetric tilt boundary", "method": "Plane-wave PAW DFT in our DFT code, at 0 K, without vibrations or spin–orbit coupling. The cell is a periodic bicrystal of 54 atoms, with two equivalent boundaries about 13 Å apart. r²SCAN relaxed its atoms (to 0.01 eV/Å, from a shaken start in place of the program's test for saddles) and its third vector, with the other two held at r²SCAN's bulk lattice. The boundary's energy is the bicrystal's excess over the perfect crystal, on the same k-points in the plane. The work of separation is the energy to part one boundary into two faces in the same repeat, so it has no plastic work and no larger reconstruction. The faces are as the cut leaves them, and may keep part of the boundary. r²SCAN relaxed the faces on a coarser mesh, and their energy is on the bicrystal's. The values in PBEsol and RPBE are single points on r²SCAN's structures, scaled evenly to each method's own bulk volume. The bicrystal's mesh has 144 k-points, a Gaussian smearing of 0.15 eV is extrapolated to none, and the smooth cutoff's middle is 480 eV in r²SCAN, 450 eV in PBEsol and 450 eV in RPBE. The search for lower electronic states was on for these energies.", "search": "Potentials only proposed the structures. 646 trials, many with annealing, varied the grains' slide and the boundary's number of atoms, in repeats of up to 2 coincidence cells, at the crystal's own composition. Most ran on the learned potential NEP89, and the learned potential PET-MAD ranked the best. The first two searches, which were independent, ended on the same energy. No other form came close on the potential, and r²SCAN relaxed this one. The cut is the weakest that the potential found among 38 flat and wavy ones, with the two weakest compared in r²SCAN.", "lab_check": "Our energies of conducting compounds' boundaries have no lab check, as we found no usable measurement.", "our_tests": "These are of samples from all our crystals. Of 62 boundaries searched again, about three times as long and from other seeds, 4 fell by 3 to 5% in energy and no other by over 1%. In 30, grains 1.7 times as thick changed the energy by 1.3% on average (at most 6.5%), and the excess volume by 0.03 Å (10% of its mean). Relaxing 13 again, with no symmetry and the program's own tolerances and test for saddles, left 12 within 0.5%, while one grain of the other transformed. On six, VASP's r²SCAN was within 3% of our DFT code's in the work of separation, and in the energy within 4%, or 0.003 J/m² for a twin of 0.02.", "doubts": ["Its work of separation is an upper bound, as a larger repeat or a further search may find a weaker cut."], "geometry": {"disorientation_deg": 60.0, "lower_grain's_directions": {"x": "[1-10]", "y": "[-1-1-4]"}, "r²SCAN_lattice_constants_A": [2.864, 2.864, 2.864], "in_series": ["the misorientation of the (111) twin, on other planes through [1-10], at 54.7° (the plane's inclination to (111))"]}, "boundary_energy_J_m2": {"r²SCAN": 0.659, "PBEsol": 0.6, "RPBE": 0.538}, "work_of_separation_J_m2": {"r²SCAN": 3.88, "PBEsol": 3.98, "RPBE": 3.13}, "agreement": "The methods agree on the sign of the boundary's energy, and span 18% of r²SCAN's value. The methods agree on the sign of the work of separation, and span 22% of r²SCAN's value.", "r²SCAN_form": {"about": "A bond joins unlike atoms within 3.1 Å, so any between like atoms go uncounted. An atom is disturbed if its nearest shells, of twelve or more atoms, lie, as a root mean square, over a tenth of the shortest bond from their places in either grain. A hole's radius is the distance from its middle to the nearest nucleus. Counts are for one boundary.", "excess_volume_A3_per_A2": 0.25, "repeat_in_coincidence_cells": 1, "repeat's_area_A2": 24.6, "the_boundary's_plane_is": "no mirror or glide plane", "disturbed_atoms_per_nm2": 40.6, "net_bonds_missing_per_nm2": 12.2, "bonds_cut_in_separation_per_nm2": 36.6, "shortest_distances_A": {"bicrystal": {"Al–Al": 2.6, "Al–Ni": 2.34, "Ni–Ni": 2.43}, "bulk": {"Al–Al": 2.86, "Al–Ni": 2.48, "Ni–Ni": 2.86}}, "roomiest_hole's_radius_A": {"bicrystal": 2.06, "bulk": 1.6}}, "r²SCAN_sites": {"about": "The 12 most disturbed of the boundary's unlike sites, and then the bulk's.", "columns": ["element", "height_over_the_boundary_A", "in_each_repeat", "bonds", "shortest_bond_A", "mean_bond_A", "voronoi_volume_A3"], "rows": [["Ni", 0.07, 1, 8, 2.42, 2.52, 12.0], ["Ni", 0.18, 1, 7, 2.34, 2.54, 11.6], ["Al", -0.81, 1, 7, 2.37, 2.5, 12.8], ["Al", -1.36, 1, 9, 2.48, 2.58, 13.1], ["Ni", -1.25, 1, 7, 2.41, 2.47, 11.8], ["Al", 1.29, 1, 7, 2.47, 2.55, 13.9], ["Al", 1.64, 1, 7, 2.34, 2.45, 11.9], ["Ni", -2.17, 1, 7, 2.38, 2.46, 11.7], ["Al", 1.5, 1, 7, 2.42, 2.46, 12.6], ["Ni", 2.96, 1, 8, 2.42, 2.5, 12.0], ["Al", -2.56, 1, 8, 2.41, 2.5, 11.9], ["Ni", 2.9, 1, 8, 2.44, 2.49, 11.8], ["Ni", "bulk", null, 8, 2.48, 2.48, 11.7], ["Al", "bulk", null, 8, 2.48, 2.48, 11.7]]}, "r²SCAN_structure": {"about": "The relaxed bicrystal, in Cartesian Å. One boundary lies at z = 13.13, and the other at about 1.", "cell": [[4.05, 0.0, 0.0], [-2.025, 6.075, 0.0], [0.0, 3.15, 26.268]], "atoms": ["Al 2.02 4.50 0.02", "Ni 0.00 0.65 1.13", "Ni 2.02 2.36 1.24", "Al 0.00 3.36 2.12", "Ni 2.02 4.68 2.56", "Al 0.00 6.16 2.67", "Ni 0.00 1.27 3.48", "Al 2.02 2.66 3.87", "Ni 0.00 4.10 4.38", "Al 2.02 5.40 4.86", "Ni 2.02 0.67 5.28", "Al 0.00 2.04 5.79", "Ni 2.02 3.39 6.26", "Al 0.00 4.73 6.77", "Ni 2.02 6.07 7.22", "Al 2.02 1.35 7.67", "Ni 0.00 2.68 8.19", "Al 2.02 4.04 8.66", "Ni 0.00 5.41 9.16", "Al 2.02 6.75 9.59", "Ni 2.02 1.98 10.07", "Al 0.00 3.42 10.58", "Ni 2.02 4.81 10.96", "Al 0.00 5.99 11.78", "Ni 2.02 7.47 11.89", "Al 2.02 2.72 12.32", "Ni 0.00 3.72 13.20", "Ni 2.02 5.43 13.31", "Al 2.02 7.65 14.42", "Al 0.00 5.67 14.64", "Al 2.02 3.59 14.77", "Ni 2.02 5.70 16.03", "Ni 0.00 3.53 16.07", "Ni 0.00 7.64 16.10", "Al 0.00 5.61 17.48", "Al 2.02 7.65 17.50", "Al 2.02 3.61 17.51", "Ni 2.02 5.63 18.91", "Ni 0.00 3.60 18.92", "Ni 0.00 7.65 18.93", "Al 0.00 5.62 20.35", "Al 2.02 7.65 20.36", "Al 2.02 3.61 20.36", "Ni 0.00 7.65 21.78", "Ni 2.02 5.63 21.79", "Ni 0.00 3.60 21.81", "Al 0.00 5.61 23.20", "Al 2.02 7.65 23.21", "Al 2.02 3.62 23.23", "Ni 0.00 7.66 24.62", "Ni 2.02 5.69 24.64", "Ni 0.00 3.52 24.68", "Al 0.00 5.64 25.94", "Al 2.02 3.56 26.08"]}, "run_times": ["search for the boundary's low forms, on the learned potential NEP89 (in LAMMPS) and the learned potential PET-MAD, 2 runs: 323 to 434 s each on 16 vCPUs (AMD EPYC).", "r²SCAN relaxation of the bulk, in our DFT code (2 atoms): 13 s on 16 vCPUs (AMD EPYC).", "r²SCAN relaxation of one form of the boundary, with single points of it and of the perfect crystal, in our DFT code (54 atoms): 84 s on 16 vCPUs (AMD EPYC).", "r²SCAN single points of the bicrystal and the perfect crystal, in our DFT code (54 atoms): 321 s on 16 vCPUs (AMD EPYC).", "search for the weakest cut, on the learned potential PET-MAD (54 atoms): 21 s on 16 vCPUs (AMD EPYC).", "r²SCAN relaxation and single point of the cleaved cell, in our DFT code, 2 runs (54 atoms): 496 to 666 s each on 16 vCPUs (AMD EPYC).", "PBEsol relaxation of the bulk, in our DFT code (2 atoms): 12 s on 16 vCPUs (AMD EPYC).", "PBEsol single points of the bicrystal and the perfect crystal, in our DFT code (54 atoms): 181 s on 16 vCPUs (AMD EPYC).", "PBEsol single point of the cleaved cell, in our DFT code (54 atoms): 241 s on 16 vCPUs (Intel Xeon).", "RPBE relaxation of the bulk, in our DFT code (2 atoms): 17 s on 16 vCPUs (AMD EPYC).", "RPBE single points of the bicrystal and the perfect crystal, in our DFT code (54 atoms): 141 s on 16 vCPUs (AMD EPYC).", "RPBE single point of the cleaved cell, in our DFT code (54 atoms): 276 s on 16 vCPUs (Intel Xeon)."]}